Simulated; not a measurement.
{"formula": "Cr2SbS2", "space_group": "P2_1/m", "property": "a calculation that gave no result", "of": {"calculation": "magnetocrystalline anisotropy", "settings": {"functional": "r2SCAN", "self-consistent": false}}, "method": {"name": "magnetocrystalline anisotropy, for the crystal as relaxed in r²SCAN", "program": "dft"}, "notes": ["The remaining notes are on the crystal's structure and ground state.", "r²SCAN can give a metal moments that are too large, or that the real one lacks, and can choose the wrong order.", "r²SCAN's large moments on Cr made several metals' volumes over 5% too large in our tests."], "structure": {"cell": {"a": 6.621, "b": 3.546, "c": 8.818, "beta": 106.58}, "sites": [["Cr", "2e", 0.1385, 0.25, 0.1402], ["Cr", "2e", 0.3287, 0.25, 0.5263], ["Sb", "2e", 0.9879, 0.25, 0.6446], ["S", "2e", 0.489, 0.25, 0.3228], ["S", "2e", 0.7804, 0.25, 0.0012]], "relaxed_in": "r²SCAN", "starting_structure": "a guess, made by putting other elements into another crystal's structure, and relaxing or resizing it with learned potentials"}, "ground_state": {"method": "r²SCAN", "program": "dft", "energy_above_hull_meV_per_atom": 108, "magnetic_order": "antiferromagnetic"}, "notes_on_the_results": {"notes": ["The anisotropy is not settled, since spin–orbit coupling cants the spins or mixes the levels too strongly for second variation to hold. Second variation gives K = 1.04 MJ/m³, which isn't given as a value. Spin–orbit coupling is added to the collinear state by second variation. In r²SCAN the spin moments within atomic spheres are Cr1 ±2.60, Cr2 ±2.60, Sb ±0.05, S2 ±0.04 μB. The finest k-mesh has 5,832 points, with 115 empty bands and a smearing of 0.1 eV."]}, "run_times": {"this_calculation": ["r²SCAN single point with force-theorem magnetic anisotropy, 3 runs (10 atoms, 216 k-points, spin-polarised): from 2.9 min to 13 min (5,832-point k-mesh for the non-self-consistent bands) on 16 vCPUs, summing to 25 min.", "pymatgen, Ewald sums of magnetic dipoles: 1 s on 4 vCPUs (AMD EPYC).", "Together these used 6.6 vCPU-hours."]}}